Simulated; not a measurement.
{"series": "The cleavage of diamond-cubic Si on (1 1 0), with guests between sites, 1 in 4 cells", "what_changes": "the guest", "about": "These values are gathered from the members' own records, and the series may have further members that aren't given here. A pair of members is compared in the methods that have both. The methods disagree on it if two put it in opposite orders, each by more than any stated margin, and it's otherwise too close to tell if one is within that margin. Signs are counted likewise. A percentage is null where the mean size is within the margin. Agreement between methods doesn't show that they're right.", "quantities": [{"quantity": "the change in the relaxed work of separation, in eV for each guest", "methods_and_checks": ["The work of separation is the energy to part the crystal at a cut, per unit area, and so is the sum of the two new faces' energies. The rigid one moves the two sides apart with no atom relaxed, and the traction is its slope with the opening. The relaxed work's change for each guest is the guest's energy on the new face less that in the crystal, which is the segregation energy in Rice and Wang's theory of embrittlement. A negative one weakens the crystal. The number of guests is fixed, as in a fast fracture, and every cell is neutral. r²SCAN relaxed a member in VASP 6.6.1 (a patched build), and any other functional is a single point on its structures, strained to its own lattice but for HSE06 and r²SCAN+rVV10. Values of this sort haven't been checked against measurements."], "agreement": {"margin": 0.03, "all methods": {"on_each_pair's_order": {"agree": 9, "disagree": 1}}, "PBEsol against r2SCAN": {"on_each_pair's_order": {"agree": 9, "disagree": 1}, "mean_difference": 0.316, "mean_absolute_difference_as_percent_of_the_mean_size": 14.5}, "r2SCAN+rVV10 against r2SCAN": {"on_each_pair's_order": {"agree": 10, "disagree": 0}, "mean_difference": 0.036, "mean_absolute_difference_as_percent_of_the_mean_size": 1.6}, "HSE06 against r2SCAN": {"on_each_pair's_order": {"agree": 10, "disagree": 0}, "mean_difference": -0.106, "mean_absolute_difference_as_percent_of_the_mean_size": 7.2}}}, {"quantity": "the change in the peak of the rigid traction, in per cent"}]}